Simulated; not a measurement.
{"material": "I-42d CuBS₂(101) on P2/c InNbO₄(010)", "family": "junctions of semiconductors and insulators", "design": {"substrate": "InNbO4", "film": "CuBS2", "fit": 1}, "method": "One abrupt interface between two stoichiometric slabs in vacuum, at 0 K, with the film strained to the substrate. Indices are on the axes of each space group's standard setting. Each crystal was relaxed beforehand in r²SCAN+rVV10 in VASP. The learned potential PET-MAD ranked its faces and endings, and with D3 chose the arrangement, and but for magnetic metals and some other magnets set the film's thinning and inner displacements and each slab's far face, which DFT holds as they are. r²SCAN+rVV10 in our DFT code (PAW, 480 eV, dipole correction) relaxed up to 6 Å on each side of the interface, and the same atoms of each slab alone, for up to three pairs of endings. The values are those of the pair with the highest work of separation less the cost of its two cuts, which is the potential's less what the bare slabs gain in DFT. Band edges are those of the unstrained bulk crystals in HSE06, plus any spin–orbit shift from r²SCAN in VASP, lined up by the atoms' potentials in each slab's middle, and followed to the interface along any field there.", "check_against_measurements": {"summary": "The valence offsets were compared with published measurements on 103 pairs, whatever face was measured, and the conduction offsets on 40, many of them derived from measured gaps. They were 0.91 and 0.93 eV off (root mean square). Half of the valence offsets were within 0.38 eV, but 19 missed by over 1 eV, and the worst by 3.9 eV. Sorted afterwards, those with a face that is said to be made neutral by a partly filled plane, or with a warning of a field, did no better than predicting no change, and those with a gap of over 6 eV were about 1.2 eV off. The work and the dipole are unchecked. About a fifth of the library was added after this comparison: most of its magnets, ordered alloys and semimetals, every crystal of over 24 atoms, and those with Pr, Nd or a noble gas.", "properties": {"valence offset": {"bar": "missed, with a mean error in a change of 0.92 eV, against a bar of 0.35 and 1.76 for predicting no change", "least_change_taken_as_resolved": "0.95 eV"}, "conduction offset": {"bar": "missed, with a mean error in a change of 0.70 eV, against a bar of 0.35 and 1.42 for predicting no change", "least_change_taken_as_resolved": "0.95 eV"}}}, "known_limit": "Our DFT code often warns that a k-mesh, which is shifted off Γ, lacks the crystal's symmetry. For 107 bulk crystals with that warning, the HSE06 gaps were within 0.1 eV of VASP's. Its effect on the slabs is untested.", "warnings": ["Nothing tests how far the two crystals would react in time, or whether this interface could be grown. Other faces, endings or oxygen contents can give very different values."], "substrate": {"formula": "InNbO4", "space_group": "P2/c", "lattice_lengths_A": [4.849, 5.783, 5.146], "face": "(010)", "cells_in_the_ending": 1, "outer_planes_before_relaxing": "O₂, In at 0.4 Å, Nb at 1.2 Å, O₂ at 1.6 Å", "on_the_relaxed_bare_face": "each element's outermost atom lies at a depth of 0.0 Å for O, 0.6 Å for In and 1.1 Å for Nb", "hse06_gap_eV": 4.87, "r2scan_rvv10_gap_without_spin_orbit_coupling_eV": 3.82, "spin_orbit_coupling_included": true, "bare_ionisation_energy_eV": 8.0, "bare_electron_affinity_eV": 3.14}, "film": {"formula": "CuBS2", "space_group": "I-42d", "lattice_lengths_A": [4.974, 4.974, 9.012], "face": "(101)", "cells_in_the_ending": 1, "outer_planes_before_relaxing": "Cu, S at 0.5 Å, Cu at 1.1 Å, S at 1.9 Å", "on_the_relaxed_bare_face": "each element's outermost atom lies at a depth of 0.0 Å for S, 0.1 Å for Cu and 1.8 Å for B", "note": "The lattice lengths are the unstrained crystal's, and the bare levels the strained film's.", "hse06_gap_eV": 2.74, "r2scan_rvv10_gap_without_spin_orbit_coupling_eV": 1.91, "spin_orbit_coupling_included": true, "bare_ionisation_energy_eV": 5.56, "bare_electron_affinity_eV": 2.82}, "fit": "2 cells of CuBS₂(101) on 2 of InNbO₄(010), with [010] along [100], in 49.9 Å² and 176 atoms; the film is strained by +0.3% and −2.8% in the plane and +1.3% along its normal", "values": {"valence_offset_eV": 2.73, "conduction_offset_eV": 0.6, "work_of_separation_J_per_m2": 0.9, "shortest_distance_across_A": 1.93, "interface_dipole_eV": 0.28, "alignment": "staggered (type II), with the lower conduction edge in InNbO₄ and the higher valence edge in CuBS₂"}, "standard_errors": {}, "definitions": {"valence_offset_eV": "The film's valence edge less the substrate's.", "conduction_offset_eV": "The film's conduction edge less the substrate's.", "work_of_separation_J_per_m2": "The energy to part the interface into two relaxed slabs, with the film still strained.", "shortest_distance_across_A": "The shortest distance between an atom of the substrate and one of the film.", "interface_dipole_eV": "How far joining raises the film's levels against the substrate's, from where a common vacuum level puts them."}, "search": ["the learned potential PET-MAD, with D3's dispersion, relaxed 32 placings of 2 pairs of endings, and has a work of separation of 0.92 J/m² for this one", "InNbO₄ ends, before relaxing and in one cell of its face, in O₂, In at 0.4 Å, Nb at 1.2 Å, O₂ at 1.6 Å", "CuBS₂ ends, before relaxing and in one cell of its face, in Cu, S at 0.5 Å, Cu at 1.1 Å, S at 1.9 Å"], "other_endings": ["in the same DFT with CuBS₂ ending in S, B at 0.3 Å, S at 0.9 Å, B at 1.4 Å, which ranks 0.23 J/m² behind: valence offset +2.68 eV, conduction offset +0.55 eV, dipole +1.01 eV and work of separation 0.70 J/m², with a bare ionisation energy of 6.33 eV for CuBS₂ and B–O nearest across (its joined cell's furthest atom, of O, moved 0.89 Å; less sure, for the start of a reaction or of mixing)"], "bonding": "shortest distance across 1.93 Å (Cu–O, the film's atom first); contacts within 1.17 times their covalent radii and 0.7 Å of both atoms' shortest: Cu–O 6.0 per nm² at 1.93–2.08 Å, S–In 2.0 per nm² at 2.52 Å", "structure": {"cell_A": [[4.849, 0.0, 0.0], [0.184, 10.291, 0.0], [0.0, 0.0, 57.6]], "symbols": "O O In Nb O O O O Nb In O O O O In Nb O O O O Nb In O O O O In Nb O O O O Nb In O O O O In Nb O O O O Nb In O O O O In Nb O O O O Nb In O O O O In Nb O O O O Nb In O O O O In Nb O O O O Nb In O O O O In Nb O O O O Nb In O O S B S B S Cu S Cu S B S B S Cu S Cu S B S B S Cu S Cu S B S B S Cu S Cu S B S B S Cu S Cu S B S B S Cu S Cu S B S B S Cu S Cu S B S B S Cu S Cu S B S B S Cu S Cu S B S B S Cu S Cu", "substrate_atoms": 96, "positions_from_the_learned_potential_A": [[1.3, 2.28, 6.63], [3.59, 0.3, 6.63], [4.91, 3.87, 7.21], [2.44, 1.29, 7.72], [1.45, 4.9, 8.28], [3.53, 2.83, 8.28], [3.49, 0.29, 9.42], [1.41, 2.29, 9.42], [2.49, 3.86, 9.91], [0.02, 1.29, 10.66], [3.74, 3.07, 11.07], [1.25, 4.65, 11.07], [1.2, 2.07, 12.41], [3.69, 0.51, 12.41], [4.92, 3.86, 12.78], [2.45, 1.29, 13.59], [1.47, 4.83, 14.03], [3.52, 2.89, 14.03], [3.48, 0.31, 15.21], [1.42, 2.26, 15.21], [2.49, 3.86, 15.65], [4.87, 1.29, 16.46], [3.74, 3.08, 16.83], [1.25, 4.64, 16.83], [1.2, 2.07, 18.19], [3.69, 0.51, 18.19], [4.92, 3.86, 18.56], [2.45, 1.29, 19.37], [1.47, 4.83, 19.81], [3.52, 2.89, 19.81], [3.48, 0.31, 20.99], [1.42, 2.26, 20.99], [2.49, 3.86, 21.43], [4.87, 1.29, 22.24], [3.74, 3.08, 22.61], [1.25, 4.64, 22.61], [1.2, 2.07, 23.98], [3.72, 0.52, 23.97], [4.91, 3.85, 24.32], [2.46, 1.29, 25.13], [1.45, 4.83, 25.56], [3.5, 2.92, 25.64], [3.53, 0.36, 26.74], [1.35, 2.26, 26.74], [2.44, 3.84, 27.23], [0.03, 1.32, 27.99], [3.45, 2.94, 28.55], [1.1, 4.71, 28.25], [1.39, 7.43, 6.63], [3.68, 5.45, 6.63], [5.01, 9.01, 7.21], [2.53, 6.44, 7.72], [1.54, 10.04, 8.28], [3.62, 7.97, 8.28], [3.58, 5.43, 9.42], [1.5, 7.44, 9.42], [2.59, 9.01, 9.91], [0.12, 6.43, 10.66], [3.83, 8.22, 11.07], [1.34, 9.79, 11.07], [1.3, 7.21, 12.41], [3.78, 5.65, 12.41], [5.01, 9.0, 12.78], [2.54, 6.43, 13.59], [1.56, 9.98, 14.03], [3.61, 8.03, 14.03], [3.57, 5.46, 15.21], [1.51, 7.4, 15.21], [2.59, 9.0, 15.65], [4.96, 6.43, 16.46], [3.83, 8.23, 16.83], [1.34, 9.78, 16.83], [1.3, 7.21, 18.19], [3.78, 5.65, 18.19], [5.01, 9.0, 18.56], [2.54, 6.43, 19.37], [1.56, 9.98, 19.81], [3.61, 8.03, 19.81], [3.57, 5.46, 20.99], [1.51, 7.4, 20.99], [2.59, 9.0, 21.43], [4.96, 6.43, 22.24], [3.83, 8.23, 22.61], [1.34, 9.78, 22.61], [1.3, 7.22, 23.99], [3.78, 5.65, 23.98], [5.01, 9.0, 24.31], [2.53, 6.42, 25.14], [1.62, 9.95, 25.54], [3.67, 7.98, 25.6], [3.51, 5.44, 26.82], [1.56, 7.39, 26.84], [2.61, 9.04, 27.18], [4.87, 6.51, 27.92], [3.9, 8.3, 28.41], [1.47, 9.87, 28.29], [2.35, 4.71, 50.97], [1.41, 3.35, 50.16], [4.6, 6.79, 50.36], [3.58, 5.31, 49.65], [4.71, 3.73, 49.27], [1.1, 7.18, 48.57], [2.64, 5.65, 47.97], [1.18, 4.01, 47.48], [4.84, 7.43, 46.63], [3.61, 5.98, 46.33], [4.55, 4.38, 45.78], [3.55, 2.81, 45.23], [2.41, 6.49, 44.91], [1.14, 4.81, 44.12], [2.6, 3.2, 43.57], [3.63, 6.74, 43.05], [4.81, 5.03, 42.22], [3.57, 3.57, 41.92], [2.18, 7.12, 41.37], [1.18, 5.55, 40.81], [2.37, 4.09, 40.5], [3.62, 7.55, 39.71], [0.22, 5.94, 39.16], [3.59, 4.34, 38.64], [2.43, 7.77, 37.81], [1.19, 6.31, 37.51], [2.14, 4.72, 36.96], [1.13, 3.15, 36.4], [4.84, 6.83, 36.09], [3.57, 5.15, 35.3], [0.18, 3.52, 34.76], [1.2, 7.11, 34.22], [2.37, 5.37, 33.43], [1.14, 3.9, 33.12], [4.62, 7.49, 32.52], [3.6, 5.89, 32.02], [4.74, 4.37, 31.74], [1.42, 7.67, 31.04], [2.92, 6.22, 30.29], [1.31, 4.77, 30.19], [4.87, 9.86, 50.97], [3.93, 8.5, 50.16], [2.08, 1.64, 50.36], [1.06, 0.16, 49.65], [2.38, 8.87, 49.27], [3.43, 2.04, 48.57], [0.13, 0.5, 47.97], [3.7, 9.16, 47.48], [2.33, 2.29, 46.63], [1.09, 0.84, 46.33], [2.22, 9.53, 45.78], [1.22, 7.96, 45.23], [4.75, 1.34, 44.91], [3.66, 9.96, 44.12], [0.26, 8.34, 43.57], [1.11, 1.6, 43.05], [2.47, 10.17, 42.22], [1.24, 8.72, 41.92], [4.51, 1.98, 41.37], [3.51, 0.41, 40.81], [4.89, 9.23, 40.5], [1.1, 2.41, 39.71], [2.55, 0.8, 39.16], [1.26, 9.49, 38.64], [4.76, 2.62, 37.81], [3.53, 1.17, 37.51], [4.65, 9.87, 36.96], [3.65, 8.3, 36.4], [2.33, 1.68, 36.09], [1.06, 0.01, 35.3], [2.71, 8.68, 34.75], [3.49, 1.95, 34.19], [4.72, 0.24, 33.44], [3.67, 9.08, 33.1], [2.09, 2.35, 32.44], [1.04, 0.74, 32.0], [2.45, 9.56, 31.68], [3.32, 2.85, 30.61], [4.8, 1.08, 30.49], [4.03, 9.43, 29.96]], "relaxed_positions_A": [[1.3, 2.28, 6.63], [3.59, 0.3, 6.63], [4.91, 3.87, 7.21], [2.44, 1.29, 7.72], [1.45, 4.9, 8.28], [3.53, 2.83, 8.28], [3.49, 0.29, 9.42], [1.41, 2.29, 9.42], [2.49, 3.86, 9.91], [0.02, 1.29, 10.66], [3.74, 3.07, 11.07], [1.25, 4.65, 11.07], [1.2, 2.07, 12.41], [3.69, 0.51, 12.41], [4.92, 3.86, 12.78], [2.45, 1.29, 13.59], [1.47, 4.83, 14.03], [3.52, 2.89, 14.03], [3.48, 0.31, 15.21], [1.42, 2.26, 15.21], [2.49, 3.86, 15.65], [4.87, 1.29, 16.46], [3.74, 3.08, 16.83], [1.25, 4.64, 16.83], [1.2, 2.07, 18.19], [3.69, 0.51, 18.19], [4.92, 3.86, 18.56], [2.45, 1.29, 19.37], [1.47, 4.83, 19.81], [3.52, 2.89, 19.81], [3.48, 0.31, 20.99], [1.42, 2.26, 20.99], [2.49, 3.86, 21.43], [4.87, 1.29, 22.24], [3.74, 3.08, 22.61], [1.25, 4.64, 22.61], [1.21, 2.08, 23.96], [3.7, 0.52, 23.96], [4.9, 3.85, 24.34], [2.45, 1.29, 25.13], [1.46, 4.82, 25.56], [3.51, 2.9, 25.63], [3.52, 0.35, 26.73], [1.36, 2.26, 26.73], [2.45, 3.84, 27.24], [0.03, 1.32, 27.99], [3.46, 2.94, 28.54], [1.1, 4.68, 28.24], [1.39, 7.43, 6.63], [3.68, 5.45, 6.63], [5.01, 9.01, 7.21], [2.53, 6.44, 7.72], [1.54, 10.04, 8.28], [3.62, 7.97, 8.28], [3.58, 5.43, 9.42], [1.5, 7.44, 9.42], [2.59, 9.01, 9.91], [0.12, 6.43, 10.66], [3.83, 8.22, 11.07], [1.34, 9.79, 11.07], [1.3, 7.21, 12.41], [3.78, 5.65, 12.41], [5.01, 9.0, 12.78], [2.54, 6.43, 13.59], [1.56, 9.98, 14.03], [3.61, 8.03, 14.03], [3.57, 5.46, 15.21], [1.51, 7.4, 15.21], [2.59, 9.0, 15.65], [4.96, 6.43, 16.46], [3.83, 8.23, 16.83], [1.34, 9.78, 16.83], [1.3, 7.21, 18.19], [3.78, 5.65, 18.19], [5.01, 9.0, 18.56], [2.54, 6.43, 19.37], [1.56, 9.98, 19.81], [3.61, 8.03, 19.81], [3.57, 5.46, 20.99], [1.51, 7.4, 20.99], [2.59, 9.0, 21.43], [4.96, 6.43, 22.24], [3.83, 8.23, 22.61], [1.34, 9.78, 22.61], [1.3, 7.22, 23.99], [3.78, 5.65, 23.98], [5.0, 9.0, 24.34], [2.52, 6.41, 25.16], [1.6, 9.96, 25.54], [3.65, 7.99, 25.6], [3.52, 5.44, 26.82], [1.53, 7.38, 26.84], [2.6, 9.03, 27.19], [4.86, 6.5, 28.01], [3.89, 8.32, 28.42], [1.45, 9.87, 28.28], [2.39, 4.7, 50.98], [1.45, 3.34, 50.16], [4.64, 6.77, 50.36], [3.62, 5.3, 49.65], [4.76, 3.71, 49.28], [1.14, 7.17, 48.57], [2.68, 5.64, 47.98], [1.22, 4.0, 47.48], [4.88, 7.42, 46.63], [3.65, 5.97, 46.33], [4.6, 4.37, 45.79], [3.59, 2.8, 45.23], [2.45, 6.48, 44.92], [1.18, 4.8, 44.12], [2.64, 3.19, 43.58], [3.67, 6.73, 43.05], [4.85, 5.02, 42.23], [3.61, 3.56, 41.93], [2.22, 7.11, 41.38], [1.22, 5.54, 40.82], [2.41, 4.07, 40.5], [3.66, 7.54, 39.71], [0.26, 5.93, 39.16], [3.63, 4.33, 38.64], [2.47, 7.76, 37.82], [1.23, 6.3, 37.52], [2.18, 4.71, 36.96], [1.17, 3.14, 36.41], [4.88, 6.82, 36.09], [3.61, 5.14, 35.3], [0.21, 3.51, 34.77], [1.22, 7.1, 34.22], [2.4, 5.38, 33.44], [1.17, 3.9, 33.13], [4.65, 7.49, 32.53], [3.62, 5.89, 32.03], [4.77, 4.37, 31.74], [1.39, 7.71, 31.0], [2.94, 6.24, 30.29], [1.35, 4.76, 30.19], [4.91, 9.84, 50.98], [3.97, 8.49, 50.16], [2.12, 1.63, 50.36], [1.1, 0.15, 49.65], [2.42, 8.86, 49.28], [3.47, 2.03, 48.57], [0.17, 0.49, 47.98], [3.74, 9.15, 47.48], [2.37, 2.28, 46.63], [1.13, 0.83, 46.33], [2.26, 9.52, 45.79], [1.26, 7.95, 45.23], [4.79, 1.33, 44.92], [3.7, 9.95, 44.12], [0.31, 8.33, 43.58], [1.16, 1.59, 43.05], [2.52, 10.16, 42.23], [1.28, 8.7, 41.93], [4.55, 1.97, 41.38], [3.55, 0.4, 40.82], [4.93, 9.22, 40.5], [1.14, 2.4, 39.71], [2.6, 0.78, 39.16], [1.3, 9.47, 38.64], [4.81, 2.61, 37.82], [3.57, 1.16, 37.52], [4.69, 9.86, 36.96], [3.69, 8.29, 36.41], [2.37, 1.67, 36.09], [1.1, -0.0, 35.3], [2.74, 8.67, 34.75], [3.52, 1.96, 34.19], [4.75, 0.24, 33.46], [3.7, 9.08, 33.1], [2.13, 2.35, 32.46], [1.08, 0.75, 32.02], [2.49, 9.57, 31.67], [3.33, 2.85, 30.62], [4.84, 1.12, 30.51], [4.17, 9.43, 29.96]], "largest_force_eV_per_A": 0.054}, "run_times": ["structure search with the learned potential PET-MAD and D3 (176 atoms): 351 s on 16 vCPUs (Intel Xeon).", "r²SCAN+rVV10 potentials and edges of a bulk crystal in our DFT code, 2 runs (8 to 12 atoms): 5 to 7 s each on 16 vCPUs (AMD EPYC).", "HSE06 band edges of a bulk crystal in our DFT code, 2 runs (8 to 12 atoms): 9 to 10 s each on 16 vCPUs (AMD EPYC).", "r²SCAN+rVV10 relaxation of a slab in our DFT code, 5 runs (80 to 176 atoms): 73 to 1,007 s each on 16 vCPUs (AMD EPYC, Intel Xeon).", "r²SCAN+rVV10 single point of a slab in our DFT code, 5 runs (80 to 176 atoms): 46 to 405 s each on 16 vCPUs (AMD EPYC, Intel Xeon)."]}